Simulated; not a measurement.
{"series": "A monolayer of Ga₂Se₃, of α-In₂Se₃'s type", "what_changes": "the density of added electrons", "about": "These values are gathered from the members' own records, and the series may have further members that aren't given here. A pair of members is compared in the methods that have both. The methods disagree on it if two put it in opposite orders, each by more than any stated margin, and it's otherwise too close to tell if one is within that margin. Signs are counted likewise. A percentage is null where the mean size is within the margin. Agreement between methods doesn't show that they're right.", "quantities": [{"quantity": "the potential's step in the polar form, in mV", "methods_and_checks": ["Plane-wave PAW DFT in VASP, for free-standing layers with static nuclei, each in its method's own structure. Each layer's type of structure is assumed, and it may never have been made in that form. A step is the electrostatic potential in the vacuum above less that below. The top of the reversal is the highest point of the path by which every cell reverses at once, with the lattice held and with no field or carriers. The response to carriers wasn't checked against measurements in these layers. The atoms are held."], "members": [{"member": "−10×10¹³ electrons/cm²", "r²SCAN+rVV10": -1048.1, "PBEsol": -965.3, "PBEsol with spin–orbit coupling": -963.8, "LDA": -999.6}, {"member": "−3×10¹³ electrons/cm²", "r²SCAN+rVV10": -1216.7, "PBEsol": -1115.7, "PBEsol with spin–orbit coupling": -1112.2, "LDA": -1148.0}, {"member": "−1×10¹³ electrons/cm²", "r²SCAN+rVV10": -1262.8, "PBEsol": -1156.7, "PBEsol with spin–orbit coupling": -1152.6, "LDA": -1188.5}, {"member": "0×10¹³ electrons/cm²", "r²SCAN+rVV10": -1285.3, "PBEsol": -1176.8, "PBEsol with spin–orbit coupling": -1172.4, "LDA": -1208.3}, {"member": "+1×10¹³ electrons/cm²", "r²SCAN+rVV10": -1288.6, "PBEsol": -1166.0, "PBEsol with spin–orbit coupling": -1162.8, "LDA": -1204.2}, {"member": "+3×10¹³ electrons/cm²", "r²SCAN+rVV10": -1292.1, "PBEsol": -1164.3, "PBEsol with spin–orbit coupling": -1161.2, "LDA": -1204.9}], "agreement": {"margin": 0.5, "all methods": {"on_each_member's_sign": {"agree": 6, "disagree": 0}, "on_each_pair's_order": {"agree": 12, "disagree": 3}}, "PBEsol against r²SCAN+rVV10": {"on_each_member's_sign": {"agree": 6, "disagree": 0}, "on_each_pair's_order": {"agree": 12, "disagree": 3}, "mean_difference": 108.0, "mean_absolute_difference_as_percent_of_the_mean_size": 8.8, "mean_absolute_difference_in_changes_between_members_as_percent_of_their_mean_size": 20.0}, "PBEsol with spin–orbit coupling against r²SCAN+rVV10": {"on_each_member's_sign": {"agree": 6, "disagree": 0}, "on_each_pair's_order": {"agree": 12, "disagree": 3}, "mean_difference": 111.0, "mean_absolute_difference_as_percent_of_the_mean_size": 9.0, "mean_absolute_difference_in_changes_between_members_as_percent_of_their_mean_size": 20.5}, "LDA against r²SCAN+rVV10": {"on_each_member's_sign": {"agree": 6, "disagree": 0}, "on_each_pair's_order": {"agree": 13, "disagree": 2}, "mean_difference": 73.3, "mean_absolute_difference_as_percent_of_the_mean_size": 6.0, "mean_absolute_difference_in_changes_between_members_as_percent_of_their_mean_size": 16.7}}}, {"quantity": "the energy of the top of the reversal over the polar form, in meV per cell", "methods_and_checks": ["Plane-wave PAW DFT in VASP, for free-standing layers with static nuclei, each in its method's own structure. Each layer's type of structure is assumed, and it may never have been made in that form. A step is the electrostatic potential in the vacuum above less that below. The top of the reversal is the highest point of the path by which every cell reverses at once, with the lattice held and with no field or carriers. The response to carriers wasn't checked against measurements in these layers. The atoms are held."], "members": [{"member": "−10×10¹³ electrons/cm²", "r²SCAN+rVV10": -24.79, "PBEsol": 12.77, "LDA": 26.7}, {"member": "−3×10¹³ electrons/cm²", "r²SCAN+rVV10": 19.22, "PBEsol": 57.94, "LDA": 69.9}, {"member": "−1×10¹³ electrons/cm²", "r²SCAN+rVV10": 34.44, "PBEsol": 73.99, "LDA": 85.5}, {"member": "0×10¹³ electrons/cm²", "r²SCAN+rVV10": 42.47, "PBEsol": 82.51, "LDA": 93.81}, {"member": "+1×10¹³ electrons/cm²", "r²SCAN+rVV10": 45.65, "PBEsol": 86.66, "LDA": 97.38}, {"member": "+3×10¹³ electrons/cm²", "r²SCAN+rVV10": 52.01, "PBEsol": 94.62, "LDA": 104.36}], "agreement": {"margin": 0.05, "all methods": {"on_each_member's_sign": {"agree": 5, "disagree": 1}, "on_each_pair's_order": {"agree": 15, "disagree": 0}}, "PBEsol against r²SCAN+rVV10": {"on_each_member's_sign": {"agree": 5, "disagree": 1}, "on_each_pair's_order": {"agree": 15, "disagree": 0}, "mean_difference": 39.9, "mean_absolute_difference_as_percent_of_the_mean_size": 109.6, "mean_absolute_difference_in_changes_between_members_as_percent_of_their_mean_size": 6.9}, "LDA against r²SCAN+rVV10": {"on_each_member's_sign": {"agree": 5, "disagree": 1}, "on_each_pair's_order": {"agree": 15, "disagree": 0}, "mean_difference": 51.4, "mean_absolute_difference_as_percent_of_the_mean_size": 141.2, "mean_absolute_difference_in_changes_between_members_as_percent_of_their_mean_size": 2.2}}}]}